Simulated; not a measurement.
{"subject": "Diffusion of S along the Σ9 (221)[1-10] symmetric tilt boundary of Rh (fcc)", "series": ["Solutes and the host's own atoms diffusing along the Σ9 (221)[1-10] symmetric tilt boundary of Rh (fcc), in which the moving element changes", "Diffusion of S along grain boundaries of Rh (fcc), in which the boundary changes", "Diffusion of S along the Σ9 (221)[1-10] symmetric tilt boundary of metals, in which the host changes"], "method": "Plane-wave PAW r²SCAN, at a cutoff of 450 eV, with no spin–orbit coupling, zero-point energy, tunnelling or entropy. The periodic cell has 152 sites and one defect, 9.7 Å from its images. Its size is fixed, as are the atoms at its second boundary, 12.3 Å away. The perfect crystal's cell has 108 sites, and meshes that are about as dense. A learned potential proposed the defect's forms and the hops between them, some of several atoms at once, within about 4.5 Å of the boundary. An optimiser of ours then relaxed on r²SCAN's forces the forms that might be lowest, and the forms and saddles of the lowest routes, aiming at 0.03 eV/Å, on 4 k-points and with a Gaussian smearing of 0.25 eV. Those runs had no spin. It passed by those of the host's hops that the potential, corrected by the case's DFT results, put about 0.3 eV or more under their route's top. Hops in which atoms pass from site to site in a ring round the cell were left out. Each relaxed hop was traced from end to end, in steps that move no atom by more than about 1 Å, so a short one may have no points but its ends and its top. No frequencies were calculated. Each energy is a single point on 28 k-points, with a search for lower electronic states, extrapolated from a smearing of 0.15 eV. There the program solves a few k-points and interpolates to the rest, and the search's trials take a coarser mesh. The other methods are such single points on r²SCAN's deciding structures, on 28 k-points, scaled to their own volume of Rh: PBEsol (360 eV, lengths × 0.9943) and RPBE (360 eV, lengths × 1.0142). Lengths, charges and moments are r²SCAN's. A route is a chain of hops that carries S on without end, at least partly along the named direction, and its migration barrier is its highest point over that defect's lowest form. A guest and its vacancy or extra atom travel together, within about half the cell's width, so routes on which they part are left out. Each activation energy counts from the lowest state in its own cell, so where the boundary binds the mover it can have a higher one than the crystal and still carry more. An activation energy adds the cost of forming that defect from the lowest state of S in the same cell, with the host's atoms taken from or given to the perfect crystal.", "known_errors": "In random cases without a gap, a second search, twice as hard and on another potential, changed the easiest direction's value by 0.03 eV on average (2% of the mean value), and by over 0.1 eV in 4 of 32, and the other direction's by 0.02 eV on average (1% of the mean value), and by over 0.1 eV in 3 of 32. In tests, mostly of metals' grain boundaries, a new search in a cell of about twice the area changed the easiest direction's value by 0.15 eV on average (8% of the mean value), and by over 0.1 eV in 7 of 12, and the other direction's by 0.13 eV on average (6% of the mean value), and by over 0.1 eV in 3 of 11. One ordered boundary or interface at 0 K isn't a real one, which is more disordered and has many routes.", "lab_check": "This sort missed its lab check, of activation energies in metals. Differences between guests in one metal were off by 0.41 eV, or 148% of their measured size. Differences between metals' self-diffusion were off by 0.50 eV, or 54% of their measured size. Most guests' measurements are of the triple product, which includes segregation, and were compared with the route's top over the guest in the perfect crystal. The median of three of our higher-energy boundaries stood for a polycrystal. Each was taken in its easiest direction, though a real polycrystal needs the harder ones too.", "clean_boundary": {"method": "r²SCAN", "crystal": "fcc", "sigma": 9, "disorientation_deg": 38.94, "energy_J_m2": 1.179, "excess_volume_A": 0.27, "work_of_separation_J_m2": 3.84, "roomiest_hole_radius_A": 2.08, "roomiest_hole_radius_in_the_bulk_A": 1.9, "repeat_in_coincidence_cells": 1, "found_by": "A search of 1,850 trials on interatomic potentials, ranked by the learned PET-MAD, varied the grains' slide, the boundary's number of atoms and its repeat, at the crystal's composition. r²SCAN relaxed the lowest candidates, and this is the lowest of those that ended soundly, or the simplest that ties with it."}, "doubts": ["Some of these results are doubtful; see the notes after them."], "in_the_perfect_crystal": [{"defect": "S on a site", "searched": {"PET-MAD": {"starts": 5, "forms": 1}, "r²SCAN": {"forms": 1}}, "forms": [{"form": "A", "S": {"neighbours_A": {"Rh": [2.33, 2.34, 2.34, 2.34]}, "next_atom_beyond_those_A": 2.76, "Voronoi_volume_A3": 13.6, "from_the_nearest_Rh_site_A": 0.58, "Bader_charge_e": -0.33}, "over_the_lowest_form_eV": {"r²SCAN": 0.0}}], "lowest_form_over_the_lowest_state_of_S_here_eV": {"r²SCAN": 0.0, "PBEsol": 0.0, "RPBE": 0.0}}, {"defect": "S in place of Rh, with one Rh vacancy", "searched": {"PET-MAD": {"starts": 20, "forms": 13, "paths": 156}, "r²SCAN": {"forms": 2, "paths": 8, "further_tops_looked_at": 1}}, "forms": [{"form": "A", "S": {"neighbours_A": {"Rh": [2.31, 2.31, 2.32, 2.32]}, "next_atom_beyond_those_A": 2.85, "Voronoi_volume_A3": 15.9, "from_the_nearest_Rh_site_A": 0.9, "Bader_charge_e": -0.32}, "emptiest_Rh_site_before_it_was_emptied": {"neighbours_A": {"Rh": [2.69, 2.69, 2.69, 2.69, 2.69, 2.69, 2.69, 2.69, 2.69, 2.69, 2.69, 2.69]}, "next_atom_beyond_those_A": 3.8, "Voronoi_volume_A3": 13.7}, "nearest_atom_to_that_site_now_A": 1.79, "S_to_that_A": 1.79, "over_the_lowest_form_eV": {"r²SCAN": 0.0}}, {"form": "B", "S": {"neighbours_A": {"Rh": [2.29, 2.29, 2.42, 2.43]}, "next_atom_beyond_those_A": 2.76, "Voronoi_volume_A3": 14.8, "from_the_nearest_Rh_site_A": 0.54, "Bader_charge_e": -0.34}, "emptiest_Rh_site_before_it_was_emptied": {"neighbours_A": {"Rh": [2.69, 2.69, 2.69, 2.69, 2.69, 2.69, 2.69, 2.69, 2.69, 2.69, 2.69, 2.69]}, "next_atom_beyond_those_A": 3.8, "Voronoi_volume_A3": 13.7}, "nearest_atom_to_that_site_now_A": 2.57, "S_to_that_A": 2.57, "over_the_lowest_form_eV": {"r²SCAN": 0.26}}], "lowest_form_over_the_lowest_state_of_S_here_eV": {"r²SCAN": 1.12, "PBEsol": 1.4, "RPBE": 1.11}, "main_hops": [{"hop": 1, "between_forms": ["B", "A"], "atoms_that_move_A": [["S", 1.7]], "S_at_the_top": {"neighbours_A": {"Rh": [2.27, 2.32, 2.45, 2.57, 2.66, 2.81, 2.86]}, "next_atom_beyond_those_A": 2.94, "Voronoi_volume_A3": 15.0, "Bader_charge_e": -0.35}, "top_over_its_two_ends_eV": {"r²SCAN": [0.01, 0.26]}, "top_over_the_lowest_form_eV": {"r²SCAN": 0.26}}, {"hop": 2, "between_forms": ["B", "A"], "atoms_that_move_A": [["Rh", 2.61]], "Rh_at_the_top": {"neighbours_A": {"S": [2.23], "Rh": [2.47, 2.56, 2.64, 2.64, 2.85]}, "next_atom_beyond_those_A": 3.08, "Voronoi_volume_A3": 17.2, "Bader_charge_e": 0.13}, "top_over_its_two_ends_eV": {"r²SCAN": [0.79, 1.05]}, "top_over_the_lowest_form_eV": {"r²SCAN": 1.05}}], "lowest_route_in_any_direction": {"hops_in_a_repeat": 6, "repeat_A": 2.69, "highest_hop": 2, "migration_barrier_eV": {"r²SCAN": 1.05, "PBEsol": 1.11, "RPBE": 0.96}}}, {"defect": "S as an interstitial, or on a site beside an interstitial Rh atom", "searched": {"PET-MAD": {"starts": 45, "forms": 3, "paths": 24}, "r²SCAN": {"forms": 2, "paths": 1}}, "forms": [{"form": "A", "S": {"neighbours_A": {"Rh": [2.13, 2.13, 2.13, 2.13, 2.13, 2.13]}, "next_atom_beyond_those_A": 3.34, "Voronoi_volume_A3": 9.7, "from_the_nearest_Rh_site_A": 1.9, "Bader_charge_e": -0.2}, "over_the_lowest_form_eV": {"r²SCAN": 0.0}}, {"form": "B", "S": {"neighbours_A": {"Rh": [2.04, 2.04, 2.04, 2.04]}, "next_atom_beyond_those_A": 3.17, "Voronoi_volume_A3": 11.7, "from_the_nearest_Rh_site_A": 1.64, "Bader_charge_e": -0.05}, "over_the_lowest_form_eV": {"r²SCAN": 1.39}}], "lowest_form_over_the_lowest_state_of_S_here_eV": {"r²SCAN": 0.86, "PBEsol": 1.03, "RPBE": 0.73}, "main_hops": [{"hop": 1, "between_forms": ["B", "A"], "atoms_that_move_A": [["S", 1.64]], "S_at_the_top": {"neighbours_A": {"Rh": [2.01, 2.01, 2.02, 2.27]}, "next_atom_beyond_those_A": 2.67, "Voronoi_volume_A3": 10.9, "Bader_charge_e": -0.14}, "top_over_its_two_ends_eV": {"r²SCAN": [0.48, 1.87]}, "top_over_the_lowest_form_eV": {"r²SCAN": 1.87}}], "lowest_route_in_any_direction": {"hops_in_a_repeat": 2, "repeat_A": 2.69, "highest_hop": 1, "migration_barrier_eV": {"r²SCAN": 1.87, "PBEsol": 1.97, "RPBE": 1.74}}}], "at_the_boundary": [{"defect": "S on a site", "searched": {"PET-MAD": {"starts": 23, "forms": 10}, "r²SCAN": {"forms": 1}}, "forms": [{"form": "A", "S": {"height_A": 0.05, "neighbours_A": {"Rh": [2.22, 2.24, 2.24, 2.25, 2.26]}, "next_atom_beyond_those_A": 2.89, "Voronoi_volume_A3": 12.5, "from_the_nearest_Rh_site_A": 0.84, "Bader_charge_e": -0.32}, "host_atoms_well_off_their_sites": 1, "over_the_lowest_form_eV": {"r²SCAN": 0.0}}], "lowest_form_over_the_lowest_state_of_S_here_eV": {"r²SCAN": 0.31, "PBEsol": 0.39, "RPBE": 0.29}}, {"defect": "S in place of Rh, with one Rh vacancy", "searched": {"PET-MAD": {"starts": 176, "forms": 167, "paths": 560}, "r²SCAN": {"forms": 15, "paths": 11, "further_tops_looked_at": 5}}, "forms": [{"form": "A", "S": {"height_A": 0.37, "neighbours_A": {"Rh": [2.21, 2.25, 2.27, 2.27, 2.28]}, "next_atom_beyond_those_A": 3.17, "Voronoi_volume_A3": 14.4, "from_the_nearest_Rh_site_A": 1.41, "Bader_charge_e": -0.29}, "emptiest_Rh_site_before_it_was_emptied": {"height_A": 0.55, "neighbours_A": {"Rh": [2.49, 2.6, 2.6, 2.62, 2.64, 2.64, 2.65, 2.65, 2.69, 2.69]}, "next_atom_beyond_those_A": 3.67, "Voronoi_volume_A3": 14.1}, "nearest_atom_to_that_site_now_A": 1.42, "S_to_that_A": 1.42, "over_the_lowest_form_eV": {"r²SCAN": 0.0}}, {"form": "B", "S": {"height_A": 0.56, "neighbours_A": {"Rh": [2.25, 2.28, 2.29, 2.39, 2.39]}, "next_atom_beyond_those_A": 2.87, "Voronoi_volume_A3": 14.7, "from_the_nearest_Rh_site_A": 0.76, "Bader_charge_e": -0.33}, "emptiest_Rh_site_before_it_was_emptied": {"height_A": 1.1, "neighbours_A": {"Rh": [2.49, 2.6, 2.6, 2.67, 2.67, 2.69, 2.69, 2.69, 2.76, 2.76]}, "next_atom_beyond_those_A": 3.26, "Voronoi_volume_A3": 14.9}, "nearest_atom_to_that_site_now_A": 1.87, "S_to_that_A": 1.87, "host_atoms_well_off_their_sites": 1, "over_the_lowest_form_eV": {"r²SCAN": 0.22}}, {"form": "C", "S": {"height_A": 0.05, "neighbours_A": {"Rh": [2.21, 2.23, 2.23, 2.24, 2.27]}, "next_atom_beyond_those_A": 2.87, "Voronoi_volume_A3": 12.4, "from_the_nearest_Rh_site_A": 0.81, "Bader_charge_e": -0.33}, "emptiest_Rh_site_before_it_was_emptied": {"height_A": 1.1, "neighbours_A": {"Rh": [2.49, 2.6, 2.6, 2.67, 2.67, 2.69, 2.69, 2.69, 2.76, 2.76]}, "next_atom_beyond_those_A": 3.26, "Voronoi_volume_A3": 14.9}, "nearest_atom_to_that_site_now_A": 2.31, "S_to_that_A": 3.83, "host_atoms_well_off_their_sites": 1, "over_the_lowest_form_eV": {"r²SCAN": 0.61}}, {"form": "D", "S": {"height_A": 1.67, "neighbours_A": {"Rh": [2.24, 2.24, 2.24, 2.28, 2.35, 2.35]}, "next_atom_beyond_those_A": 2.77, "Voronoi_volume_A3": 11.9, "from_the_nearest_Rh_site_A": 1.55, "Bader_charge_e": -0.33}, "emptiest_Rh_site_before_it_was_emptied": {"height_A": 0.55, "neighbours_A": {"Rh": [2.49, 2.6, 2.6, 2.62, 2.64, 2.64, 2.65, 2.65, 2.69, 2.69]}, "next_atom_beyond_those_A": 3.67, "Voronoi_volume_A3": 14.1}, "nearest_atom_to_that_site_now_A": 1.64, "S_to_that_A": 2.92, "host_atoms_well_off_their_sites": 2, "over_the_lowest_form_eV": {"r²SCAN": 0.64}}, {"form": "E", "S": {"height_A": 0.57, "neighbours_A": {"Rh": [2.29, 2.35, 2.41, 2.42, 2.43, 2.44, 2.62, 2.72, 2.86]}, "next_atom_beyond_those_A": 3.42, "Voronoi_volume_A3": 12.5, "from_the_nearest_Rh_site_A": 0.36, "Bader_charge_e": -0.4}, "emptiest_Rh_site_before_it_was_emptied": {"height_A": 0.55, "neighbours_A": {"Rh": [2.49, 2.6, 2.6, 2.62, 2.64, 2.64, 2.65, 2.65, 2.69, 2.69]}, "next_atom_beyond_those_A": 3.67, "Voronoi_volume_A3": 14.1}, "nearest_atom_to_that_site_now_A": 1.77, "S_to_that_A": 3.04, "host_atoms_well_off_their_sites": 1, "over_the_lowest_form_eV": {"r²SCAN": 0.65}}, {"form": "F", "S": {"height_A": 1.29, "neighbours_A": {"Rh": [2.21, 2.33, 2.37, 2.4, 2.4]}, "next_atom_beyond_those_A": 3.03, "Voronoi_volume_A3": 15.3, "from_the_nearest_Rh_site_A": 0.98, "Bader_charge_e": -0.35}, "emptiest_Rh_site_before_it_was_emptied": {"height_A": 0.55, "neighbours_A": {"Rh": [2.49, 2.6, 2.6, 2.62, 2.64, 2.64, 2.65, 2.65, 2.69, 2.69]}, "next_atom_beyond_those_A": 3.67, "Voronoi_volume_A3": 14.1}, "nearest_atom_to_that_site_now_A": 1.75, "S_to_that_A": 2.07, "host_atoms_well_off_their_sites": 1, "over_the_lowest_form_eV": {"r²SCAN": 0.87}}, {"form": "G", "S": {"height_A": 0.53, "neighbours_A": {"Rh": [2.24, 2.27, 2.27, 2.29, 2.56]}, "next_atom_beyond_those_A": 2.96, "Voronoi_volume_A3": 14.9, "from_the_nearest_Rh_site_A": 1.32, "Bader_charge_e": -0.32}, "emptiest_Rh_site_before_it_was_emptied": {"height_A": 1.68, "neighbours_A": {"Rh": [2.64, 2.64, 2.65, 2.65, 2.69, 2.69, 2.7, 2.72, 2.72, 2.76, 2.76]}, "next_atom_beyond_those_A": 3.26, "Voronoi_volume_A3": 14.6}, "nearest_atom_to_that_site_now_A": 1.37, "S_to_that_A": 1.37, "host_atoms_well_off_their_sites": 2, "over_the_lowest_form_eV": {"r²SCAN": 1.15}}], "lowest_form_over_the_lowest_state_of_S_here_eV": {"r²SCAN": 1.09, "PBEsol": 1.28, "RPBE": 1.01}, "main_hops": [{"hop": 1, "between_forms": ["E", "B"], "atoms_that_move_A": [["Rh", 2.03], ["S", 1.03], ["Rh", 0.9], ["Rh", 0.89]], "S_at_the_top": {"height_A": 0.48, "neighbours_A": {"Rh": [2.26, 2.33, 2.34, 2.36, 2.36, 2.38]}, "next_atom_beyond_those_A": 2.71, "Voronoi_volume_A3": 12.3, "Bader_charge_e": -0.37}, "top_over_its_two_ends_eV": {"r²SCAN": [0.31, 0.74]}, "top_over_the_lowest_form_eV": {"r²SCAN": 0.96}}, {"hop": 2, "between_forms": ["G", "C"], "atoms_that_move_A": [["Rh", 1.84], ["S", 0.84]], "S_at_the_top": {"height_A": 0.19, "neighbours_A": {"Rh": [2.21, 2.23, 2.29, 2.3, 2.39]}, "next_atom_beyond_those_A": 2.86, "Voronoi_volume_A3": 13.5, "Bader_charge_e": -0.34}, "top_over_its_two_ends_eV": {"r²SCAN": [0.25, 0.79]}, "top_over_the_lowest_form_eV": {"r²SCAN": 1.4}}, {"hop": 3, "between_forms": ["D", "F"], "atoms_that_move_A": [["Rh", 2.09], ["S", 1.18], ["Rh", 1.17]], "S_at_the_top": {"height_A": 1.53, "neighbours_A": {"Rh": [2.17, 2.18, 2.2, 2.3, 2.34]}, "next_atom_beyond_those_A": 2.89, "Voronoi_volume_A3": 13.0, "Bader_charge_e": -0.3}, "top_over_its_two_ends_eV": {"r²SCAN": [0.76, 0.53]}, "top_over_the_lowest_form_eV": {"r²SCAN": 1.4}}], "lowest_route_along_[1-10]": {"hops_in_a_repeat": 6, "repeat_A": {"[1-10]": 2.69, "[11-4]": 0.0}, "highest_hop": 1, "migration_barrier_eV": {"r²SCAN": 0.96, "PBEsol": 0.91, "RPBE": 0.86}}, "lowest_route_along_[11-4]": {"hops_in_a_repeat": 24, "repeat_A": {"[1-10]": 2.69, "[11-4]": 8.06}, "highest_hop": 3, "migration_barrier_eV": {"r²SCAN": 1.4, "PBEsol": 1.57, "RPBE": 1.3}}}, {"defect": "S as an interstitial, or on a site beside an interstitial Rh atom", "searched": {"PET-MAD": {"starts": 141, "forms": 41, "paths": 642}, "r²SCAN": {"forms": 4, "paths": 5, "further_tops_looked_at": 6}}, "forms": [{"form": "A", "S": {"height_A": 0.47, "neighbours_A": {"Rh": [2.2, 2.23, 2.23, 2.27, 2.32, 2.33, 2.69, 2.7]}, "next_atom_beyond_those_A": 3.44, "Voronoi_volume_A3": 11.2, "from_the_nearest_Rh_site_A": 2.06, "Bader_charge_e": -0.33}, "over_the_lowest_form_eV": {"r²SCAN": 0.0}}, {"form": "B", "S": {"height_A": 0.88, "neighbours_A": {"Rh": [2.14, 2.14, 2.18, 2.18, 2.19]}, "next_atom_beyond_those_A": 2.98, "Voronoi_volume_A3": 12.0, "from_the_nearest_Rh_site_A": 1.88, "Bader_charge_e": -0.22}, "over_the_lowest_form_eV": {"r²SCAN": 0.51}}, {"form": "C", "S": {"height_A": 0.07, "neighbours_A": {"Rh": [2.22, 2.23, 2.28, 2.28, 2.29, 2.6]}, "next_atom_beyond_those_A": 3.02, "Voronoi_volume_A3": 12.5, "from_the_nearest_Rh_site_A": 0.8, "Bader_charge_e": -0.32}, "Rh_atom_farthest_off_a_site": {"height_A": 0.23, "neighbours_A": {"Rh": [2.37, 2.39, 2.42, 2.45, 2.53, 2.53, 2.59, 2.6]}, "next_atom_beyond_those_A": 3.27, "Voronoi_volume_A3": 13.1, "from_the_nearest_Rh_site_A": 1.83}, "S_to_that_A": 4.68, "host_atoms_well_off_their_sites": 2, "over_the_lowest_form_eV": {"r²SCAN": 2.06}}], "lowest_form_over_the_lowest_state_of_S_here_eV": {"r²SCAN": 0.0, "PBEsol": 0.0, "RPBE": 0.0}, "main_hops": [{"hop": 1, "between_forms": ["A", "B"], "atoms_that_move_A": [["S", 1.46]], "S_at_the_top": {"height_A": 0.71, "neighbours_A": {"Rh": [2.14, 2.14, 2.16, 2.25, 2.51, 2.55]}, "next_atom_beyond_those_A": 2.91, "Voronoi_volume_A3": 11.8, "Bader_charge_e": -0.28}, "top_over_its_two_ends_eV": {"r²SCAN": [0.75, 0.24]}, "top_over_the_lowest_form_eV": {"r²SCAN": 0.75}}, {"hop": 2, "between_forms": ["C", "B"], "atoms_that_move_A": [["S", 2.61], ["Rh", 2.58], ["Rh", 2.35], ["Rh", 1.85], ["Rh", 1.32]], "S_at_the_top": {"height_A": 0.92, "neighbours_A": {"Rh": [2.22, 2.31, 2.32, 2.32, 2.34, 2.38, 2.59]}, "next_atom_beyond_those_A": 2.94, "Voronoi_volume_A3": 11.6, "Bader_charge_e": -0.36}, "top_over_its_two_ends_eV": {"r²SCAN": [1.04, 2.6]}, "top_over_the_lowest_form_eV": {"r²SCAN": 3.11}}], "lowest_route_along_[1-10]": {"hops_in_a_repeat": 2, "repeat_A": {"[1-10]": 2.69, "[11-4]": 0.0}, "highest_hop": 1, "migration_barrier_eV": {"r²SCAN": 0.75, "PBEsol": 0.77, "RPBE": 0.66}}, "lowest_route_along_[11-4]": {"hops_in_a_repeat": 6, "repeat_A": {"[1-10]": 2.69, "[11-4]": 8.06}, "highest_hop": 2, "migration_barrier_eV": {"r²SCAN": 3.11, "PBEsol": 3.25, "RPBE": 2.83}}}], "result": {"in the perfect crystal": {"carried_in_r²SCAN_by": "S in place of Rh, with one Rh vacancy", "activation_energy_eV": {"r²SCAN": 2.17, "PBEsol": 2.5, "RPBE": 2.07}}, "along [1-10]": {"carried_in_r²SCAN_by": "S as an interstitial, or on a site beside an interstitial Rh atom", "activation_energy_eV": {"r²SCAN": 0.75, "PBEsol": 0.77, "RPBE": 0.66}}, "along [11-4]": {"carried_in_r²SCAN_by": "S in place of Rh, with one Rh vacancy", "activation_energy_eV": {"r²SCAN": 2.49, "PBEsol": 2.85, "RPBE": 2.31}}, "segregation_energy_eV_negative_if_bound": {"r²SCAN": -1.64, "PBEsol": -1.7, "RPBE": -1.48}, "easiest_top_over_the_lowest_state_in_the_perfect_crystal_eV": {"r²SCAN": -0.89, "PBEsol": -0.93, "RPBE": -0.82}, "easiest_direction_less_the_perfect_crystal_eV": {"r²SCAN": -1.42, "PBEsol": -1.74, "RPBE": -1.41}, "agreement": "The methods agree on the sign. In r²SCAN, PBEsol and RPBE the activation energy is lower along the boundary. They span 0.33 eV, or 19% of the largest.", "with_the_segregation_energy_counted": {"about": "That difference plus the segregation energy is the change in the activation energy of the flux of S, while it's dilute and in equilibrium with the perfect crystal. A strongly bound one soon fills its sites, and then gains less.", "easiest_direction_less_the_perfect_crystal_eV": {"r²SCAN": -3.06, "PBEsol": -3.43, "RPBE": -2.89}, "agreement": "The methods agree on the sign. In r²SCAN, PBEsol and RPBE that flux has a lower activation energy along the boundary. They span 0.54 eV, or 16% of the largest."}, "log10_rates": {"about": "The common logarithm of (kT/h) exp(−E/kT), per second, with that activation energy as E. The prefactor is assumed, and entropies and correlation are left out, so it may be off by a few powers of ten.", "at_100_C": {"easiest direction": {"r²SCAN": 2.8, "PBEsol": 2.5, "RPBE": 4.0, "spread": 1.5}, "perfect crystal": {"r²SCAN": -16.4, "PBEsol": -20.9, "RPBE": -15.1, "spread": 5.8}}, "at_400_C": {"easiest direction": {"r²SCAN": 7.5, "PBEsol": 7.4, "RPBE": 8.2, "spread": 0.8}, "perfect crystal": {"r²SCAN": -3.1, "PBEsol": -5.6, "RPBE": -2.4, "spread": 3.2}}}}, "structures": {"of": "S as an interstitial, or on a site beside an interstitial Rh atom, at the boundary, relaxed in r²SCAN", "cell_A": [[5.3749, 8.0623, 0.0], [-5.3749, 8.0623, 0.0], [0.0, 0.0, 24.6096]], "boundary_at_z_A": 12.3, "symbols": "Rh Rh Rh Rh Rh Rh Rh Rh Rh Rh Rh Rh Rh Rh Rh Rh Rh Rh Rh Rh Rh Rh Rh Rh Rh Rh Rh Rh Rh Rh Rh Rh Rh Rh Rh Rh Rh Rh Rh Rh Rh Rh Rh Rh Rh Rh Rh Rh Rh Rh Rh Rh Rh Rh Rh Rh Rh Rh Rh Rh Rh Rh Rh Rh Rh Rh Rh Rh Rh Rh Rh Rh Rh Rh Rh Rh Rh Rh Rh Rh Rh Rh Rh Rh Rh Rh Rh Rh Rh Rh Rh Rh Rh Rh Rh Rh Rh Rh Rh Rh Rh Rh Rh Rh Rh Rh Rh Rh Rh Rh Rh Rh Rh Rh Rh Rh Rh Rh Rh Rh Rh Rh Rh Rh Rh Rh Rh Rh Rh Rh Rh Rh Rh Rh Rh Rh Rh Rh Rh Rh Rh Rh Rh Rh Rh Rh Rh Rh Rh Rh Rh Rh S", "lowest_form_A": [[-2.02, 10.11, 0.55], [-0.67, 12.27, 1.1], [-2.02, 14.61, 1.68], [-0.67, 10.58, 22.92], [-2.02, 8.24, 23.51], [-0.67, 14.14, 24.06], [0.67, 2.05, 0.55], [2.02, 4.21, 1.1], [0.67, 6.54, 1.68], [2.02, 2.51, 22.92], [0.67, 0.18, 23.51], [2.02, 6.08, 24.06], [0.67, 10.11, 0.55], [2.02, 12.27, 1.1], [0.67, 14.61, 1.68], [2.02, 10.58, 22.92], [0.67, 8.24, 23.51], [2.02, 14.14, 24.06], [3.36, 10.11, 0.55], [4.7, 12.27, 1.1], [3.36, 14.61, 1.68], [4.7, 10.58, 22.92], [3.36, 8.24, 23.51], [4.7, 14.14, 24.06], [-0.67, 8.73, 2.35], [-2.02, 10.98, 3.0], [-0.67, 13.23, 3.59], [-2.02, 15.46, 4.23], [-0.67, 9.63, 4.88], [-2.01, 11.89, 5.5], [-0.67, 14.11, 6.11], [-2.01, 8.27, 6.76], [-0.67, 10.53, 7.37], [-2.01, 12.78, 8.02], [-0.67, 14.99, 8.63], [-2.01, 9.19, 9.26], [-0.67, 11.44, 9.91], [-2.02, 13.61, 10.59], [-1.99, 10.08, 11.73], [-0.7, 14.0, 12.84], [-2.02, 11.89, 13.45], [-0.68, 9.56, 13.98], [-2.04, 15.43, 14.7], [-0.68, 13.18, 15.36], [-2.0, 10.95, 15.96], [-0.67, 8.73, 16.57], [-2.02, 14.55, 17.24], [-0.67, 12.29, 17.87], [-2.02, 10.07, 18.48], [-0.67, 15.91, 19.12], [-2.02, 13.66, 19.73], [-0.68, 11.41, 20.39], [-2.02, 9.19, 21.01], [-0.67, 15.01, 21.61], [-2.02, 12.76, 22.26], [2.02, 0.67, 2.35], [0.67, 2.92, 3.0], [2.01, 5.17, 3.6], [0.67, 7.39, 4.23], [2.02, 1.57, 4.88], [0.67, 3.83, 5.5], [2.02, 6.05, 6.13], [0.67, 0.21, 6.74], [2.02, 2.47, 7.37], [0.67, 4.72, 8.03], [2.01, 6.94, 8.68], [0.67, 1.14, 9.22], [2.04, 3.38, 9.88], [0.67, 5.55, 10.6], [2.0, 7.9, 11.2], [0.67, 2.2, 11.71], [2.02, 6.02, 12.85], [0.67, 3.91, 13.47], [2.05, 1.57, 14.05], [0.67, 7.39, 14.68], [2.02, 5.14, 15.34], [0.67, 2.9, 15.97], [2.02, 0.66, 16.6], [0.67, 6.49, 17.23], [2.02, 4.23, 17.85], [0.67, 2.01, 18.48], [2.02, 7.85, 19.11], [0.67, 5.6, 19.72], [2.01, 3.36, 20.38], [0.67, 1.13, 21.01], [2.01, 6.95, 21.6], [0.67, 4.7, 22.25], [2.01, 8.73, 2.35], [0.67, 10.98, 3.0], [2.02, 13.23, 3.59], [0.67, 15.46, 4.22], [2.01, 9.63, 4.88], [0.67, 11.89, 5.49], [2.02, 14.11, 6.11], [0.67, 8.27, 6.77], [2.01, 10.53, 7.37], [0.67, 12.77, 8.03], [2.01, 14.99, 8.63], [0.67, 9.18, 9.27], [2.01, 11.44, 9.91], [0.67, 13.61, 10.58], [2.08, 15.91, 11.1], [0.67, 10.06, 11.75], [2.04, 14.0, 12.84], [0.67, 11.88, 13.45], [2.01, 9.56, 13.98], [0.67, 15.38, 14.76], [2.02, 13.18, 15.36], [0.67, 10.94, 15.95], [2.01, 8.72, 16.57], [0.67, 14.53, 17.27], [2.01, 12.29, 17.87], [0.67, 10.07, 18.48], [2.02, 15.91, 19.12], [0.67, 13.64, 19.75], [2.02, 11.41, 20.39], [0.67, 9.19, 21.01], [2.01, 15.01, 21.61], [0.67, 12.76, 22.26], [4.7, 8.73, 2.35], [3.36, 10.98, 3.0], [4.7, 13.23, 3.6], [3.36, 15.46, 4.23], [4.7, 9.63, 4.88], [3.36, 11.89, 5.5], [4.7, 14.12, 6.13], [3.35, 8.27, 6.76], [4.7, 10.54, 7.37], [3.36, 12.78, 8.02], [4.7, 15.0, 8.68], [3.36, 9.19, 9.26], [4.68, 11.44, 9.88], [3.36, 13.61, 10.6], [4.71, 15.96, 11.19], [3.33, 10.08, 11.72], [4.69, 14.08, 12.85], [3.36, 11.89, 13.45], [4.66, 9.63, 14.05], [3.39, 15.43, 14.7], [4.7, 13.2, 15.34], [3.35, 10.95, 15.96], [4.7, 8.72, 16.6], [3.36, 14.55, 17.24], [4.7, 12.3, 17.85], [3.36, 10.07, 18.48], [4.7, 15.92, 19.11], [3.36, 13.66, 19.73], [4.7, 11.42, 20.38], [3.36, 9.19, 21.01], [4.7, 15.01, 21.6], [3.36, 12.76, 22.26], [-0.74, 15.91, 11.1], [0.67, 16.32, 12.78]], "top_of_the_easiest_route_A": [[-2.02, 10.11, 0.55], [-0.67, 12.27, 1.1], [-2.02, 14.61, 1.68], [-0.67, 10.58, 22.92], [-2.02, 8.24, 23.51], [-0.67, 14.14, 24.06], [0.67, 2.05, 0.55], [2.02, 4.21, 1.1], [0.67, 6.54, 1.68], [2.02, 2.51, 22.92], [0.67, 0.18, 23.51], [2.02, 6.08, 24.06], [0.67, 10.11, 0.55], [2.02, 12.27, 1.1], [0.67, 14.61, 1.68], [2.02, 10.58, 22.92], [0.67, 8.24, 23.51], [2.02, 14.14, 24.06], [3.36, 10.11, 0.55], [4.7, 12.27, 1.1], [3.36, 14.61, 1.68], [4.7, 10.58, 22.92], [3.36, 8.24, 23.51], [4.7, 14.14, 24.06], [-0.67, 8.73, 2.35], [-2.01, 10.98, 3.0], [-0.67, 13.22, 3.59], [-2.01, 15.45, 4.23], [-0.66, 9.62, 4.88], [-2.0, 11.88, 5.5], [-0.66, 14.1, 6.13], [-2.0, 8.25, 6.75], [-0.65, 10.52, 7.36], [-2.01, 12.76, 8.04], [-0.66, 14.98, 8.65], [-1.98, 9.19, 9.22], [-0.66, 11.41, 9.91], [-2.01, 13.6, 10.6], [-1.98, 10.06, 11.73], [-0.68, 14.05, 12.84], [-2.01, 11.95, 13.4], [-0.65, 9.61, 14.0], [-2.07, 15.46, 14.68], [-0.69, 13.19, 15.35], [-2.0, 10.99, 15.99], [-0.69, 8.73, 16.56], [-2.03, 14.56, 17.23], [-0.67, 12.32, 17.87], [-2.02, 10.09, 18.48], [-0.68, 15.92, 19.12], [-2.02, 13.67, 19.73], [-0.68, 11.42, 20.39], [-2.02, 9.2, 21.01], [-0.68, 15.02, 21.61], [-2.02, 12.76, 22.26], [2.02, 0.66, 2.35], [0.68, 2.92, 3.0], [2.02, 5.16, 3.6], [0.68, 7.38, 4.23], [2.02, 1.56, 4.88], [0.68, 3.82, 5.5], [2.02, 6.04, 6.14], [0.68, 0.19, 6.75], [2.03, 2.46, 7.37], [0.69, 4.7, 8.04], [2.03, 6.92, 8.68], [0.68, 1.11, 9.22], [2.03, 3.35, 9.92], [0.69, 5.53, 10.61], [2.04, 7.88, 11.18], [0.68, 2.0, 11.76], [2.01, 6.04, 12.85], [0.66, 3.9, 13.42], [2.05, 1.75, 14.12], [0.65, 7.4, 14.67], [2.0, 5.15, 15.33], [0.64, 2.94, 15.98], [2.0, 0.69, 16.62], [0.66, 6.5, 17.22], [2.0, 4.25, 17.85], [0.66, 2.03, 18.49], [2.01, 7.86, 19.11], [0.66, 5.61, 19.72], [2.01, 3.36, 20.38], [0.66, 1.14, 21.01], [2.01, 6.95, 21.6], [0.67, 4.7, 22.25], [2.02, 8.72, 2.35], [0.68, 10.98, 3.0], [2.02, 13.22, 3.58], [0.68, 15.45, 4.22], [2.02, 9.62, 4.88], [0.68, 11.88, 5.49], [2.03, 14.09, 6.09], [0.68, 8.26, 6.76], [2.03, 10.52, 7.37], [0.68, 12.74, 8.02], [2.03, 14.95, 8.59], [0.7, 9.17, 9.26], [2.03, 11.41, 9.91], [0.66, 13.59, 10.55], [2.1, 15.89, 10.97], [0.69, 10.04, 11.75], [2.03, 13.94, 12.76], [0.66, 11.88, 13.44], [2.01, 9.58, 13.99], [0.55, 15.41, 14.8], [2.0, 13.18, 15.36], [0.66, 10.96, 15.96], [1.99, 8.74, 16.57], [0.67, 14.54, 17.27], [2.0, 12.3, 17.86], [0.66, 10.08, 18.47], [2.01, 15.92, 19.12], [0.66, 13.66, 19.76], [2.01, 11.42, 20.39], [0.66, 9.2, 21.01], [2.01, 15.02, 21.61], [0.67, 12.76, 22.27], [4.7, 8.73, 2.35], [3.36, 10.98, 3.0], [4.71, 13.22, 3.6], [3.37, 15.45, 4.22], [4.71, 9.62, 4.88], [3.37, 11.88, 5.49], [4.71, 14.1, 6.13], [3.37, 8.26, 6.76], [4.71, 10.52, 7.37], [3.38, 12.74, 8.02], [4.72, 14.98, 8.66], [3.38, 9.17, 9.26], [4.72, 11.4, 9.92], [3.39, 13.58, 10.55], [4.75, 15.94, 11.16], [3.37, 10.03, 11.75], [4.69, 14.07, 12.83], [3.38, 11.87, 13.46], [4.66, 9.62, 14.05], [3.35, 15.46, 14.68], [4.68, 13.23, 15.33], [3.34, 10.96, 15.96], [4.68, 8.75, 16.6], [3.34, 14.56, 17.23], [4.68, 12.32, 17.85], [3.34, 10.08, 18.48], [4.7, 15.92, 19.1], [3.35, 13.67, 19.73], [4.69, 11.43, 20.38], [3.35, 9.2, 21.01], [4.7, 15.02, 21.61], [3.36, 12.76, 22.26], [-0.68, 15.91, 11.14], [1.53, 16.12, 13.02]]}, "notes_on_the_results": {"doubts": ["For S as an interstitial, or on a site beside an interstitial Rh atom, at the boundary: its highest hop along [11-4] moves 5 atoms at once, by 10.7 Å in all, in a cell only 9.7 Å wide, so its barrier may depend on that width."]}, "run_times": ["search for forms and paths on the learned potential PET-MAD, 31 runs (107 to 153 atoms): 3 to 1,666 s each on 8 vCPUs (AMD EPYC, Intel Xeon).", "search for forms and paths on the learned potential PET-MAD, 2 runs (151 to 153 atoms): 5,220 to 8,709 s each on 16 vCPUs (AMD EPYC, Intel Xeon).", "r²SCAN relaxations of forms, paths and saddles in the DFT code, 62 runs (107 to 153 atoms): 151 to 20,075 s each on 8 vCPUs (AMD EPYC, AMD EPYC 9755, Intel Xeon, Intel Xeon 6975P-C, Intel Xeon Platinum 8488C).", "r²SCAN single point, with a search for lower electronic states, in the DFT code, 20 runs (107 to 153 atoms): 33 to 85 s each on one H100.", "PBEsol stresses of the perfect crystal, for its lattice, in the DFT code (1 atoms): 6 s on 16 vCPUs (AMD EPYC).", "PBEsol single point, with a search for lower electronic states, in the DFT code (152 atoms): 420 s on 16 vCPUs (AMD EPYC).", "RPBE stresses of the perfect crystal, for its lattice, in the DFT code (1 atoms): 5 s on 16 vCPUs (AMD EPYC).", "RPBE single point, with a search for lower electronic states, in the DFT code (152 atoms): 476 s on 16 vCPUs (Intel Xeon).", "PBEsol single point, with a search for lower electronic states, in the DFT code, 7 runs (151 to 153 atoms): 24 to 32 s each on one H100.", "RPBE single point, with a search for lower electronic states, in the DFT code, 7 runs (151 to 153 atoms): 25 to 32 s each on one H100.", "r²SCAN single point, with a search for lower electronic states, in the DFT code, 2 runs (108 to 152 atoms): 39 to 58 s each on one H200.", "PBEsol single point, with a search for lower electronic states, in the DFT code (152 atoms): 22 s on one H200.", "RPBE single point, with a search for lower electronic states, in the DFT code (152 atoms): 24 s on one H200.", "r²SCAN single point, with a search for lower electronic states, in the DFT code, 4 runs (108 to 109 atoms): 283 to 557 s each on 16 vCPUs (AMD EPYC, Intel Xeon).", "PBEsol single point, with a search for lower electronic states, in the DFT code, 6 runs (107 to 109 atoms): 139 to 1,728 s each on 8 vCPUs (AMD EPYC, Intel Xeon).", "RPBE single point, with a search for lower electronic states, in the DFT code, 6 runs (107 to 109 atoms): 259 to 1,487 s each on 8 vCPUs (AMD EPYC, Intel Xeon)."]}